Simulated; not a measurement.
{"title": "Native point defects in Al3Lu", "crystal": {"formula": "Al3Lu", "structure": "L12", "space group": "Pm-3m (221)", "r²SCAN conventional cell's edges in Å, and its angles": [4.16, 4.16, 4.16, 90.0, 90.0, 90.0]}, "method": "Plane-wave PAW DFT in our DFT code, in a periodic cell of 108 sites, at the perfect crystal's lattice at 0 K, with no spin–orbit coupling or zero-point energy. The learned potential PET-MAD proposed the starting structures, and gives none of the values. Structures and vibrations are r²SCAN's, without spin, with 0.25 eV of Gaussian smearing and k-points about 0.25 Å⁻¹ apart. Energies are single points on an interpolated mesh that is three times as fine, extrapolated from 0.15 eV of smearing to none, each with a search for lower electronic and magnetic states at 0.36 Å⁻¹. PBEsol and RPBE take those structures, scaled to their own volumes of the crystal. The smooth cutoff's middle is 360 eV in r²SCAN and 360 eV in the others. Each energy is corrected to zero pressure, by r²SCAN's stress and bulk modulus. The vibrations of 1 higher form were run separately, in 1 minute on an H100, and aren't among its listed runs.", "lab_check": "This method missed its lab check. The main method differed from the measured values of 12 energies of vacancies' formation and migration by 12% on average; 5 elements' activation energies of self-diffusion by 3% on average; 5 elements' diffusion coefficients at high temperatures by a factor of 6.9 on average (all too low); 7 tracers' activation energies in compounds by 27% on average (5 too high); and 4 tracers' diffusion coefficients in compounds by a factor of 110 on average (all too low). Those are in Al, Co, Cu, Mo, MoSi2, Ni2Si, Ni3Al, NiAl, TiAl and W, and we found no firm value for Ru, Rh or Ir. Only the compounds' tracers were outside our limits. Compounds were taken as exactly stoichiometric, though a slight excess of one element can move their energies by more than these misses.", "our_tests": "In r²SCAN, in five or six crystals of high symmetry, cells of over twice the size moved 24 single defects' formation energies by 2% on average (0.13 eV at most), and 10 vacancies' barriers by 2% (0.08 eV). One of those cells' 9 searches for an interstitial missed its lowest form, by 0.2 eV. Denser k-points moved such energies by under 1% on average, and prefactors by up to threefold. A second search, on another potential, repeated 20 of 20 defects' barriers, and VASP's single points differed on 13 by under 1% on average (0.04 eV at most). A search can still miss a lower form or route. ", "about": "Defects are dilute and in equilibrium, which a real film may be far from at 400 °C or less. All methods take their entropies from r²SCAN's classical harmonic vibrations, with any under 1.0 THz raised to that, and with an even thermal expansion to first order. Electrons' and spins' entropies are left out. A compound's formation energies are effective ones: the slope of the Arrhenius plot of a defect's number at 300 °C, at a fixed composition, which is about zero for the defect that holds an excess. An excess of either element is held in solution, though a real crystal may shed it as another phase. Lengths are in Å, volumes in Å³, charges in e and moments in μB. Bader charges are rough, and are left out where the program found their basins unstable.", "search": "Each unlike site's vacancy or antisite was shaken, and an extra atom was tried in the holes and as dumbbells. DFT relaxed the lowest few of each. A compound's vacancy may fall lower by taking in an atom of the other element, which isn't sought here.", "supercell": [[12.4798, 0.0, 0.0], [0.0, 12.4798, 0.0], [0.0, 0.0, 12.4798]], "perfect crystal, in r²SCAN": {"Al": {"mean Bader charge": -0.38, "mean Bader volume": 18.9}, "Lu": {"mean Bader charge": 1.15, "mean Bader volume": 15.3}}, "sets of far-apart defects that keep the composition, eV": {"the vacancies of one formula unit": {"r²SCAN": 5.25, "PBEsol": 5.45, "RPBE": 4.47}, "one antisite of each kind": {"r²SCAN": 3.98, "PBEsol": 3.66, "RPBE": 3.29}, "Al's vacancy and interstitial": {"r²SCAN": 3.33, "PBEsol": 3.49, "RPBE": 2.75}, "Lu's vacancy and interstitial": {"r²SCAN": 5.12, "PBEsol": 5.16, "RPBE": 4.22}}, "defects": [{"defect": "Al vacancy", "stoichiometric": {"effective formation energy, eV": {"r²SCAN": 1.31, "PBEsol": 1.37, "RPBE": 1.12}, "log10 of its share of the sites at 400 °C": {"r²SCAN": -9.7, "PBEsol": -10.0, "RPBE": -8.2}}, "0.2 at.% more Al": {"effective formation energy, eV": {"r²SCAN": 1.75, "PBEsol": 1.77, "RPBE": 1.46}, "log10 of its share of the sites at 400 °C": {"r²SCAN": -12.0, "PBEsol": -12.2, "RPBE": -9.9}}, "0.2 at.% more Lu": {"effective formation energy, eV": {"r²SCAN": 0.75, "PBEsol": 0.85, "RPBE": 0.64}, "log10 of its share of the sites at 400 °C": {"r²SCAN": -6.7, "PBEsol": -7.4, "RPBE": -5.8}}, "r²SCAN relaxation volume": 0.5, "in r²SCAN": {"parts": [{"part": "Al vacancy", "neighbours": {"Al": "8 at 2.92", "Lu": "4 at 2.94"}, "neighbours in the perfect cell": {"Al": "8 at 2.94", "Lu": "4 at 2.94"}, "neighbours' mean Bader charges": {"Al": -0.41, "Lu": 1.18}}]}, "structure": {"elements, in order": "Al80Lu27", "positions": [[2.0728, 2.0801, 0.0241], [2.0729, 0.0238, 2.0801], [0.0001, 2.0799, 6.2089], [2.0729, 2.0797, 4.1358], [2.0769, 0.0009, 6.2353], [0.0001, 2.0801, 10.4307], [2.0821, 2.08, 8.3198], [2.0768, 0.001, 10.4044], [0.0, 6.209, 2.0798], [2.0767, 6.2354, 0.0009], [2.0729, 4.1363, 2.0798], [-0.0001, 6.2394, 6.2393], [2.0768, 6.2353, 4.1589], [2.0767, 4.1589, 6.2353], [-0.0001, 6.2395, 10.4001], [2.0787, 6.2388, 8.3198], [2.0767, 4.159, 10.4042], [0.0, 10.4308, 2.08], [2.0767, 10.4044, 0.001], [2.0821, 8.3198, 2.0799], [0.0001, 10.4002, 6.2394], [2.0769, 10.4043, 4.1589], [2.0787, 8.3198, 6.2387], [-0.0001, 10.4004, 10.4002], [2.0787, 10.401, 8.3198], [2.0788, 8.3199, 10.4008], [4.1907, 2.08, 2.08], [6.2398, 2.08, 0.0013], [6.2401, 0.0016, 2.08], [4.1452, 2.0799, 6.2342], [6.24, 2.0799, 4.1586], [6.24, 0.002, 6.2356], [4.1451, 2.08, 10.4055], [6.2398, 2.08, 8.3198], [6.2399, 0.002, 10.4041], [4.1451, 6.2342, 2.0799], [6.2398, 6.2356, 0.0022], [6.2399, 4.1584, 2.08], [4.1568, 6.2381, 6.238], [6.2399, 6.2355, 4.1576], [6.2399, 4.1579, 6.2355], [4.1567, 6.2382, 10.4016], [6.2398, 6.2399, 8.3198], [6.2398, 4.158, 10.4041], [4.1451, 10.4055, 2.08], [6.2399, 10.4043, 0.0022], [6.2398, 8.3199, 2.0799], [4.1568, 10.4016, 6.238], [6.2401, 10.4042, 4.1577], [6.2399, 8.3199, 6.2398], [4.1568, 10.4016, 10.4016], [6.2398, 10.3999, 8.3198], [6.2398, 8.3199, 10.3999], [8.2893, 2.08, 2.0799], [10.4068, 2.0802, 0.024], [10.407, 0.0238, 2.08], [8.3346, 2.08, 6.2342], [10.4069, 2.08, 4.1357], [10.4031, 0.0011, 6.2354], [8.3344, 2.08, 10.4055], [10.3976, 2.08, 8.3199], [10.4029, 0.0012, 10.4044], [8.3345, 6.2342, 2.08], [10.4029, 6.2355, 0.0009], [10.4068, 4.1363, 2.0798], [8.323, 6.2381, 6.2379], [10.4029, 6.2353, 4.1589], [10.4029, 4.1589, 6.2352], [8.3229, 6.2382, 10.4016], [10.4008, 6.2388, 8.3197], [10.4029, 4.1589, 10.4043], [8.3347, 10.4056, 2.0799], [10.4029, 10.4045, 0.001], [10.3976, 8.3198, 2.0799], [8.3232, 10.4016, 6.238], [10.4031, 10.4042, 4.1589], [10.4009, 8.3198, 6.2387], [8.3229, 10.4017, 10.4016], [10.4009, 10.401, 8.3198], [10.4008, 8.32, 10.4008], [0.0, 0.0014, 0.0014], [-0.0001, 0.0013, 4.1587], [0.0, 0.0087, 8.3199], [0.0, 4.1588, 0.0011], [0.0, 4.1585, 4.1585], [-0.0001, 4.1512, 8.3197], [-0.0001, 8.32, 0.0086], [0.0, 8.3197, 4.1512], [0.0, 8.3199, 8.3198], [4.162, 0.0006, 0.0006], [4.1623, 0.0005, 4.1594], [4.1619, -0.0002, 8.3198], [4.1621, 4.1594, 0.0005], [4.162, 4.1593, 4.1593], [4.1618, 4.1602, 8.3198], [4.1618, 8.3199, -0.0002], [4.1618, 8.3199, 4.16], [4.1587, 8.3198, 8.3198], [8.3177, 0.0007, 0.0005], [8.3179, 0.0005, 4.1594], [8.3179, -0.0001, 8.3198], [8.3176, 4.1595, 0.0005], [8.3177, 4.1594, 4.1593], [8.3178, 4.1602, 8.3198], [8.3179, 8.3199, -0.0001], [8.3179, 8.3199, 4.16], [8.3209, 8.3199, 8.3198]]}}, {"defect": "Lu vacancy", "stoichiometric": {"effective formation energy, eV": {"r²SCAN": 1.31, "PBEsol": 1.35, "RPBE": 1.1}, "log10 of its share of the sites at 400 °C": {"r²SCAN": -10.1, "PBEsol": -10.6, "RPBE": -8.7}}, "0.2 at.% more Al": {"effective formation energy, eV": {"r²SCAN": 0.01, "PBEsol": 0.15, "RPBE": 0.07}, "log10 of its share of the sites at 400 °C": {"r²SCAN": -3.0, "PBEsol": -4.0, "RPBE": -3.4}}, "0.2 at.% more Lu": {"effective formation energy, eV": {"r²SCAN": 3.0, "PBEsol": 2.9, "RPBE": 2.55}, "log10 of its share of the sites at 400 °C": {"r²SCAN": -19.1, "PBEsol": -18.5, "RPBE": -15.8}}, "r²SCAN relaxation volume": -8.5, "in r²SCAN": {"parts": [{"part": "Lu vacancy", "neighbours": {"Al": "12 at 2.84"}, "neighbours in the perfect cell": {"Al": "12 at 2.94"}, "neighbours' mean Bader charges": {"Al": -0.28}}]}, "structure": {"elements, in order": "Al81Lu26", "positions": [[0.0, 2.0097, 2.0096], [2.0094, 2.0096, 0.0001], [2.0092, 0.0002, 2.0094], [0.0, 2.0834, 6.2398], [2.0696, 2.0695, 4.1495], [2.0831, 0.0, 6.2397], [-0.0002, 2.0096, 10.4702], [2.0695, 2.0695, 8.3301], [2.009, -0.0001, 10.4703], [-0.0002, 6.2398, 2.0834], [2.0833, 6.2399, 0.0001], [2.0694, 4.1493, 2.0694], [0.0001, 6.2399, 6.2398], [2.0776, 6.2399, 4.1566], [2.0776, 4.1568, 6.2399], [0.0001, 6.2399, 10.3963], [2.0775, 6.2399, 8.323], [2.0695, 4.1495, 10.4103], [-0.0001, 10.47, 2.0097], [2.0095, 10.47, -0.0002], [2.0694, 8.3303, 2.0694], [-0.0001, 10.3963, 6.2399], [2.0694, 10.4103, 4.1496], [2.0776, 8.3231, 6.2398], [0.0, 10.4702, 10.4702], [2.0695, 10.4103, 8.3303], [2.0697, 8.3303, 10.4104], [4.1496, 2.0694, 2.0695], [6.2399, 2.0833, 0.0001], [6.2398, -0.0002, 2.0831], [4.1566, 2.0773, 6.2398], [6.2397, 2.0774, 4.1567], [6.2399, 0.0, 6.2399], [4.1496, 2.0694, 10.4103], [6.2399, 2.0773, 8.323], [6.2397, -0.0001, 10.3966], [4.1567, 6.2398, 2.0773], [6.2398, 6.2398, -0.0001], [6.2397, 4.1568, 2.0774], [4.158, 6.2399, 6.24], [6.2398, 6.2399, 4.1579], [6.2397, 4.1577, 6.2399], [4.1566, 6.2399, 10.4023], [6.2397, 6.2399, 8.3221], [6.2398, 4.1567, 10.4023], [4.1493, 10.4103, 2.0693], [6.2399, 10.3965, 0.0001], [6.2398, 8.3229, 2.0774], [4.1567, 10.4024, 6.24], [6.2398, 10.4022, 4.1567], [6.2398, 8.3219, 6.2399], [4.1496, 10.4102, 10.4103], [6.2399, 10.4024, 8.3231], [6.2397, 8.3229, 10.4023], [8.33, 2.0694, 2.0694], [10.4703, 2.0098, -0.0001], [10.4701, 0.0, 2.0095], [8.3231, 2.0775, 6.2399], [10.4101, 2.0694, 4.1492], [10.3963, -0.0001, 6.2397], [8.3301, 2.0695, 10.4103], [10.4102, 2.0694, 8.3302], [10.4701, 0.0001, 10.4699], [8.3231, 6.2398, 2.0774], [10.3964, 6.24, 0.0], [10.4103, 4.1496, 2.0694], [8.3216, 6.2399, 6.2399], [10.4021, 6.2399, 4.1567], [10.4022, 4.1569, 6.2399], [8.3232, 6.2398, 10.4023], [10.4023, 6.2399, 8.323], [10.4102, 4.1496, 10.4103], [8.3302, 10.4103, 2.0693], [10.4703, 10.4701, 0.0], [10.4102, 8.3302, 2.0695], [8.323, 10.4022, 6.2399], [10.4101, 10.4102, 4.1494], [10.4022, 8.3228, 6.2398], [8.3302, 10.4102, 10.4104], [10.4102, 10.4103, 8.3301], [10.4102, 8.3302, 10.4103], [-0.0003, 0.0, 4.1721], [-0.0001, 0.0, 8.307], [0.0, 4.1727, -0.0001], [0.0, 4.1567, 4.1567], [0.0, 4.1566, 8.3231], [0.0, 8.3072, -0.0001], [0.0, 8.3232, 4.1566], [0.0, 8.3232, 8.3231], [4.1721, 0.0, 0.0], [4.1564, -0.0001, 4.1564], [4.1564, 0.0, 8.3233], [4.1565, 4.1565, 0.0], [4.1521, 4.1522, 4.1521], [4.1521, 4.152, 8.3278], [4.1567, 8.3232, 0.0], [4.152, 8.3276, 4.1521], [4.1522, 8.3277, 8.3277], [8.3078, 0.0, -0.0001], [8.3229, 0.0, 4.1565], [8.3232, -0.0001, 8.3233], [8.3232, 4.1565, 0.0], [8.3274, 4.152, 4.1521], [8.3274, 4.1521, 8.3276], [8.3231, 8.3231, -0.0001], [8.3274, 8.3276, 4.1521], [8.3275, 8.3276, 8.3277]]}}, {"defect": "Al on Lu's site", "stoichiometric": {"effective formation energy, eV": {"r²SCAN": 1.74, "PBEsol": 1.59, "RPBE": 1.37}, "log10 of its share of the sites at 400 °C": {"r²SCAN": -12.4, "PBEsol": -11.5, "RPBE": -9.8}}, "0.2 at.% more Al": {"effective formation energy, eV": {"r²SCAN": 0.0, "PBEsol": 0.0, "RPBE": -0.01}, "log10 of its share of the sites at 400 °C": {"r²SCAN": -2.9, "PBEsol": -2.7, "RPBE": -2.8}}, "0.2 at.% more Lu": {"effective formation energy, eV": {"r²SCAN": 3.98, "PBEsol": 3.66, "RPBE": 3.29}, "log10 of its share of the sites at 400 °C": {"r²SCAN": -24.4, "PBEsol": -22.0, "RPBE": -19.2}}, "r²SCAN relaxation volume": -3.1, "in r²SCAN": {"parts": [{"part": "Al on Lu's site", "neighbours": {"Al": "12 at 2.86"}, "Bader charge": 0.21, "Bader volume": 15.6}]}, "structure": {"elements, in order": "Al82Lu26", "positions": [[0.0001, 2.0204, 2.0208], [2.0198, 2.0196, 0.0001], [2.0191, -0.0002, 2.0192], [0.0001, 2.0894, 6.2398], [2.0701, 2.0698, 4.1506], [2.0895, -0.0001, 6.2399], [-0.0001, 2.0203, 10.4592], [2.0701, 2.0699, 8.329], [2.0189, -0.0001, 10.4607], [-0.0001, 6.2399, 2.0897], [2.0896, 6.24, 0.0], [2.0702, 4.1508, 2.0702], [0.0002, 6.24, 6.2398], [2.0774, 6.2398, 4.1601], [2.0773, 4.1602, 6.2399], [0.0002, 6.2401, 10.3901], [2.0773, 6.2399, 8.3195], [2.0703, 4.1509, 10.4096], [0.0, 10.4598, 2.0197], [2.0188, 10.4606, 0.0001], [2.0701, 8.3291, 2.0701], [-0.0001, 10.3901, 6.24], [2.0701, 10.4096, 4.1508], [2.0773, 8.3196, 6.24], [0.0001, 10.46, 10.4605], [2.07, 10.4096, 8.329], [2.0701, 8.3291, 10.4099], [4.1506, 2.0698, 2.07], [6.2397, 2.0892, 0.0001], [6.2397, -0.0001, 2.0891], [4.1603, 2.0768, 6.2399], [6.2398, 2.0769, 4.1602], [6.2398, -0.0001, 6.2399], [4.1507, 2.0698, 10.4098], [6.2399, 2.0769, 8.3195], [6.2396, 0.0, 10.3905], [4.1602, 6.2397, 2.0771], [6.2397, 6.2399, -0.0001], [6.2398, 4.1602, 2.0771], [4.1564, 6.2397, 6.24], [6.24, 6.2397, 4.1562], [6.2399, 4.1557, 6.2399], [4.1602, 6.2398, 10.4027], [6.2399, 6.2397, 8.3239], [6.2399, 4.1602, 10.4027], [4.1508, 10.4097, 2.0699], [6.2398, 10.3904, 0.0], [6.2399, 8.3195, 2.077], [4.1602, 10.4027, 6.24], [6.24, 10.4026, 4.16], [6.24, 8.3236, 6.24], [4.1506, 10.4097, 10.41], [6.2399, 10.4026, 8.3197], [6.2399, 8.3195, 10.4027], [8.3289, 2.07, 2.07], [10.4594, 2.0209, -0.0001], [10.4598, -0.0001, 2.0203], [8.3196, 2.077, 6.2399], [10.4097, 2.07, 4.1505], [10.3902, -0.0001, 6.2398], [8.329, 2.07, 10.4096], [10.4096, 2.0699, 8.3292], [10.4597, 0.0001, 10.4594], [8.3196, 6.2398, 2.0771], [10.3904, 6.2401, 0.0001], [10.4098, 4.1507, 2.0703], [8.3236, 6.2397, 6.2399], [10.4025, 6.2398, 4.1603], [10.4026, 4.1604, 6.2399], [8.3196, 6.2398, 10.4027], [10.4027, 6.2398, 8.3193], [10.4097, 4.1508, 10.4096], [8.3288, 10.4096, 2.07], [10.4605, 10.4597, 0.0], [10.4098, 8.3292, 2.0702], [8.3197, 10.4025, 6.2399], [10.4097, 10.4095, 4.1507], [10.4026, 8.3193, 6.2398], [8.3289, 10.4096, 10.4097], [10.4097, 10.4096, 8.3291], [10.4098, 8.3292, 10.4098], [-0.0022, 0.0019, 0.0003], [0.0, -0.0002, 4.1946], [0.0, 0.0, 8.2851], [0.0001, 4.1947, -0.0001], [0.0, 4.1537, 4.1538], [0.0, 4.1535, 8.3262], [-0.0001, 8.2849, 0.0], [0.0001, 8.3259, 4.1539], [0.0, 8.3261, 8.326], [4.194, 0.0, 0.0], [4.1536, -0.0002, 4.1535], [4.1536, -0.0001, 8.3262], [4.1536, 4.1535, 0.0001], [4.1519, 4.1516, 4.1518], [4.1519, 4.1516, 8.328], [4.1538, 8.326, 0.0001], [4.1519, 8.3278, 4.1518], [4.1519, 8.328, 8.328], [8.2857, 0.0, 0.0], [8.326, -0.0001, 4.1536], [8.3261, -0.0001, 8.3262], [8.3262, 4.1535, 0.0], [8.328, 4.1516, 4.1518], [8.328, 4.1517, 8.3279], [8.3261, 8.3262, 0.0], [8.3279, 8.3278, 4.1518], [8.328, 8.3279, 8.328]]}}, {"defect": "Lu on Al's site", "stoichiometric": {"effective formation energy, eV": {"r²SCAN": 2.24, "PBEsol": 2.07, "RPBE": 1.92}, "log10 of its share of the sites at 400 °C": {"r²SCAN": -14.7, "PBEsol": -13.2, "RPBE": -12.1}}, "0.2 at.% more Al": {"effective formation energy, eV": {"r²SCAN": 3.99, "PBEsol": 3.67, "RPBE": 3.3}, "log10 of its share of the sites at 400 °C": {"r²SCAN": -24.2, "PBEsol": -22.0, "RPBE": -19.1}}, "0.2 at.% more Lu": {"effective formation energy, eV": {"r²SCAN": 0.0, "PBEsol": 0.0, "RPBE": 0.0}, "log10 of its share of the sites at 400 °C": {"r²SCAN": -2.7, "PBEsol": -2.7, "RPBE": -2.7}}, "r²SCAN relaxation volume": 17.0, "in r²SCAN": {"parts": [{"part": "Lu on Al's site", "neighbours": {"Al": "8 at 2.98", "Lu": "4 at 3.04"}, "Bader charge": 1.05, "Bader volume": 16.1}]}, "structure": {"elements, in order": "Al80Lu28", "positions": [[2.0834, 2.08, -0.0571], [2.0833, -0.0571, 2.08], [-0.0001, 2.08, 6.2394], [2.0835, 2.0799, 4.2171], [2.0952, -0.0037, 6.2554], [-0.0001, 2.0799, 10.4005], [2.0931, 2.08, 8.3198], [2.0953, -0.0038, 10.3843], [0.0, 6.239, 2.08], [2.0952, 6.2555, -0.0038], [2.0837, 4.217, 2.0799], [-0.0001, 6.2589, 6.2589], [2.0953, 6.2554, 4.1637], [2.0952, 4.1637, 6.2555], [-0.0002, 6.259, 10.3808], [2.084, 6.242, 8.3198], [2.0951, 4.1637, 10.3842], [-0.0002, 10.3997, 2.0799], [2.0953, 10.3843, -0.0037], [2.0931, 8.3197, 2.0799], [0.0, 10.3808, 6.2589], [2.0952, 10.3843, 4.1636], [2.0841, 8.3199, 6.242], [0.0, 10.3807, 10.3807], [2.084, 10.3978, 8.3198], [2.0841, 8.3199, 10.3977], [4.1181, 2.0801, 2.08], [6.2398, 2.0799, -0.0017], [6.24, -0.0019, 2.0799], [4.1629, 2.08, 6.2442], [6.24, 2.08, 4.1617], [6.24, -0.0023, 6.2415], [4.1627, 2.08, 10.3956], [6.2399, 2.08, 8.3198], [6.2398, -0.0021, 10.3981], [4.1629, 6.2442, 2.0799], [6.2399, 6.2416, -0.0024], [6.2401, 4.1618, 2.08], [4.1653, 6.2427, 6.2427], [6.2398, 6.2417, 4.1623], [6.2397, 4.1623, 6.2416], [4.1653, 6.2427, 10.397], [6.2399, 6.2434, 8.3199], [6.2398, 4.1621, 10.3981], [4.1627, 10.3955, 2.08], [6.2399, 10.3981, -0.0025], [6.24, 8.32, 2.0799], [4.1652, 10.3971, 6.2426], [6.2399, 10.3981, 4.1624], [6.2399, 8.3199, 6.2435], [4.1654, 10.3971, 10.3971], [6.2399, 10.3963, 8.3198], [6.2399, 8.3198, 10.3961], [8.3613, 2.08, 2.0799], [10.3967, 2.08, -0.0553], [10.3968, -0.0554, 2.0799], [8.317, 2.08, 6.2439], [10.3968, 2.0801, 4.2153], [10.3847, -0.0037, 6.2553], [8.317, 2.0799, 10.3958], [10.3866, 2.0799, 8.3199], [10.3847, -0.0037, 10.3845], [8.3172, 6.2439, 2.08], [10.3846, 6.2552, -0.0035], [10.3969, 4.2155, 2.08], [8.3143, 6.2427, 6.2426], [10.3846, 6.2551, 4.1635], [10.3845, 4.1636, 6.2551], [8.3144, 6.2427, 10.397], [10.3955, 6.2421, 8.3197], [10.3845, 4.1636, 10.3846], [8.3172, 10.3958, 2.0799], [10.3846, 10.3845, -0.0037], [10.3868, 8.3197, 2.08], [8.3146, 10.397, 6.2427], [10.3846, 10.3844, 4.1636], [10.3956, 8.3198, 6.242], [8.3143, 10.3971, 10.397], [10.3956, 10.3978, 8.3199], [10.3954, 8.3199, 10.3977], [0.0003, -0.0726, -0.0723], [-0.0002, -0.0723, 4.2321], [0.0, 0.0044, 8.3199], [0.0002, 4.2323, -0.0725], [0.0004, 4.2323, 4.2324], [-0.0002, 4.1556, 8.3199], [-0.0001, 8.3198, 0.0043], [0.0, 8.3197, 4.1556], [0.0, 8.3198, 8.3198], [4.1684, -0.0053, -0.0052], [4.1685, -0.0053, 4.1652], [4.1688, -0.0037, 8.3198], [4.1686, 4.1653, -0.0054], [4.1685, 4.1653, 4.1653], [4.1687, 4.1636, 8.3199], [4.1689, 8.3198, -0.0037], [4.1687, 8.3199, 4.1636], [4.1619, 8.3199, 8.3199], [8.3113, -0.0053, -0.0053], [8.3114, -0.0053, 4.1652], [8.311, -0.0035, 8.3199], [8.3112, 4.1653, -0.0053], [8.3112, 4.1653, 4.1653], [8.3111, 4.1634, 8.3199], [8.311, 8.3198, -0.0035], [8.3111, 8.3198, 4.1635], [8.3177, 8.3199, 8.3198], [0.0019, 2.08, 2.0799]]}}, {"defect": "Al interstitial", "stoichiometric": {"effective formation energy, eV": {"r²SCAN": 2.02, "PBEsol": 2.12, "RPBE": 1.63}, "log10 of its share of the sites at 400 °C": {"r²SCAN": -12.6, "PBEsol": -13.4, "RPBE": -9.8}}, "0.2 at.% more Al": {"effective formation energy, eV": {"r²SCAN": 1.58, "PBEsol": 1.72, "RPBE": 1.29}, "log10 of its share of the sites at 400 °C": {"r²SCAN": -10.2, "PBEsol": -11.3, "RPBE": -8.0}}, "0.2 at.% more Lu": {"effective formation energy, eV": {"r²SCAN": 2.58, "PBEsol": 2.64, "RPBE": 2.11}, "log10 of its share of the sites at 400 °C": {"r²SCAN": -15.6, "PBEsol": -16.1, "RPBE": -12.1}}, "r²SCAN relaxation volume": 24.3, "in r²SCAN": {"parts": [{"part": "Al interstitial", "neighbours": {"Al": "6 at 2.60"}}]}, "structure": {"elements, in order": "Al82Lu27", "positions": [[-0.0717, 2.1292, 2.0798], [2.0801, 2.1292, -0.0715], [2.0798, 0.5168, 2.08], [-0.0093, 2.0709, 6.2306], [2.08, 2.129, 4.2316], [2.08, 0.0715, 6.2888], [-0.0093, 2.0706, 10.409], [2.0799, 2.0929, 8.3201], [2.0801, 0.0713, 10.351], [-0.0712, 6.1911, 2.0797], [2.0801, 6.1911, -0.0715], [2.0801, 4.16, 2.0794], [-0.0094, 6.2491, 6.2307], [2.08, 6.1913, 4.2311], [2.0798, 4.1602, 6.2526], [-0.0095, 6.2494, 10.4087], [2.0798, 6.2274, 8.3199], [2.0801, 4.1602, 10.3872], [-0.516, 10.3997, 2.08], [2.08, 10.3994, -0.5153], [2.0802, 7.8053, 2.0796], [-0.0718, 10.3998, 6.2887], [2.0799, 10.3999, 4.6758], [2.08, 8.2485, 6.2889], [-0.0713, 10.3999, 10.3509], [2.0804, 10.3994, 8.3205], [2.08, 8.2482, 10.3508], [4.2317, 2.1289, 2.08], [6.2306, 2.0706, -0.0094], [6.2887, 0.0712, 2.0798], [4.1691, 2.0708, 6.2306], [6.2306, 2.0709, 4.1693], [6.2305, 0.0094, 6.2306], [4.1693, 2.0709, 10.409], [6.2478, 2.0881, 8.3199], [6.2306, 0.0095, 10.4089], [4.2314, 6.1912, 2.0799], [6.2309, 6.2491, -0.0096], [6.2526, 4.1601, 2.0801], [4.1692, 6.2492, 6.2305], [6.2305, 6.2491, 4.1693], [6.2478, 4.1601, 6.2477], [4.1694, 6.2489, 10.4088], [6.2482, 6.2317, 8.3198], [6.248, 4.16, 10.3915], [4.6749, 10.3995, 2.0795], [6.2885, 10.3998, -0.0718], [6.2886, 8.2483, 2.0798], [4.2313, 10.3997, 6.2889], [6.2888, 10.3996, 4.231], [6.2307, 8.3105, 6.2305], [4.2314, 10.3998, 10.3508], [6.2524, 10.3999, 8.3199], [6.2308, 8.3103, 10.4088], [8.3198, 2.0927, 2.0799], [10.409, 2.0708, -0.0094], [10.3507, 0.0714, 2.0798], [8.3197, 2.088, 6.2477], [10.4089, 2.071, 4.1691], [10.4089, 0.0093, 6.2306], [8.3197, 2.0879, 10.3917], [10.392, 2.0877, 8.3198], [10.4092, 0.0095, 10.4088], [8.3198, 6.2272, 2.0797], [10.4088, 6.2493, -0.0095], [10.387, 4.1603, 2.0799], [8.3198, 6.2319, 6.2479], [10.4092, 6.249, 4.1691], [10.392, 4.16, 6.2476], [8.3198, 6.2319, 10.3916], [10.3917, 6.2321, 8.3199], [10.3916, 4.1602, 10.3917], [8.3201, 10.3997, 2.08], [10.3509, 10.3998, -0.0716], [10.3509, 8.2484, 2.0798], [8.3194, 10.3998, 6.2524], [10.3506, 10.3997, 4.2311], [10.4088, 8.3106, 6.2306], [8.3199, 10.3999, 10.3869], [10.3869, 10.4, 8.3197], [10.4089, 8.3106, 10.4089], [2.0791, -2.0783, 2.0805], [0.0379, -0.038, 4.1217], [-0.0173, 0.0174, 8.3197], [-0.0178, 4.1603, -0.0179], [-0.0173, 4.1602, 4.1773], [0.0019, 4.16, 8.3199], [0.0375, 8.3576, 0.0376], [0.0379, 8.3578, 4.1221], [-0.0178, 8.3024, 8.3197], [4.122, -0.0377, 0.0379], [4.1219, -0.0379, 4.122], [4.1774, 0.0178, 8.3199], [4.1778, 4.1602, -0.0177], [4.1774, 4.1601, 4.1774], [4.1577, 4.1601, 8.3197], [4.1229, 8.3569, 0.037], [4.1222, 8.3576, 4.1223], [4.1778, 8.302, 8.3198], [8.3198, 0.0175, -0.0178], [8.3196, 0.0176, 4.1773], [8.3197, -0.0019, 8.3197], [8.3197, 4.1599, 0.002], [8.3198, 4.1601, 4.1578], [8.3202, 4.1596, 8.3196], [8.3196, 8.3024, -0.0177], [8.3197, 8.302, 4.1774], [8.3197, 8.3222, 8.3197], [0.0381, -0.0379, 0.0382]]}}, {"defect": "Lu on Al's site and Al interstitial, which the Lu interstitial can turn into", "stoichiometric": {"effective formation energy, eV": {"r²SCAN": 3.69, "PBEsol": 3.62, "RPBE": 3.05}, "log10 of its share of the sites at 400 °C": {"r²SCAN": -23.3, "PBEsol": -22.7, "RPBE": -18.5}}, "0.2 at.% more Al": {"effective formation energy, eV": {"r²SCAN": 4.99, "PBEsol": 4.81, "RPBE": 4.08}, "log10 of its share of the sites at 400 °C": {"r²SCAN": -30.5, "PBEsol": -29.2, "RPBE": -23.7}}, "0.2 at.% more Lu": {"effective formation energy, eV": {"r²SCAN": 2.0, "PBEsol": 2.06, "RPBE": 1.61}, "log10 of its share of the sites at 400 °C": {"r²SCAN": -14.3, "PBEsol": -14.8, "RPBE": -11.4}}, "r²SCAN relaxation volume": 39.7, "in r²SCAN": {"parts": [{"part": "Lu on Al's site", "neighbours": {"Al": "1 at 2.95, 4 at 3.01, 4 at 3.04", "Lu": "4 at 3.08"}}, {"part": "Al interstitial", "neighbours": {"Al": "1 at 2.48, 4 at 2.58, 1 at 2.89", "Lu": "4 at 3.14"}}], "dumbbell": "Al and Al share Al's site, 2.48 Å apart along about ⟨100⟩.", "the parts' distances from each other, from an antisite's lattice site": [5.56], "other atoms far off any site, with that distance": [["Al", 1.08]]}, "structure": {"elements, in order": "Al81Lu28", "positions": [[2.0662, 2.0799, -0.0179], [2.0662, -0.0179, 2.0799], [0.0606, 2.0799, 6.2658], [2.0662, 2.0799, 4.1778], [2.0987, -0.017, 6.2559], [0.0605, 2.0799, 10.3739], [2.0889, 2.0799, 8.3198], [2.0987, -0.017, 10.3838], [0.0605, 6.2658, 2.0799], [2.0986, 6.2559, -0.0169], [2.0662, 4.1778, 2.08], [0.0056, 6.2663, 6.2663], [2.0987, 6.2559, 4.1768], [2.0987, 4.1768, 6.2559], [0.0056, 6.2663, 10.3734], [2.0829, 6.2544, 8.3198], [2.0987, 4.1768, 10.3837], [0.0605, 10.3738, 2.0799], [2.0987, 10.3837, -0.0169], [2.0889, 8.3198, 2.0799], [0.0057, 10.3733, 6.2663], [2.0987, 10.3837, 4.1768], [2.0829, 8.3198, 6.2545], [0.0056, 10.3733, 10.3733], [2.0829, 10.3851, 8.3198], [2.0829, 8.3198, 10.3852], [4.0301, 2.0801, 2.0799], [6.1677, 2.0799, -0.3881], [6.1678, -0.3881, 2.0799], [4.0862, 2.0799, 6.2773], [6.1677, 2.0799, 4.548], [6.2475, -0.0442, 6.2635], [4.0862, 2.0799, 10.3624], [6.2354, 2.0799, 8.3198], [6.2475, -0.0442, 10.3761], [4.0862, 6.2772, 2.0799], [6.2475, 6.2635, -0.0442], [6.1676, 4.5479, 2.0799], [4.1631, 6.2461, 6.2462], [6.2475, 6.2635, 4.2041], [6.2475, 4.2041, 6.2635], [4.1631, 6.2461, 10.3935], [6.2451, 6.2517, 8.3198], [6.2475, 4.2041, 10.3761], [4.0862, 10.3623, 2.0799], [6.2475, 10.3761, -0.0442], [6.2354, 8.3197, 2.0799], [4.1631, 10.3934, 6.2461], [6.2475, 10.3761, 4.2041], [6.2451, 8.3198, 6.2517], [4.1631, 10.3935, 10.3935], [6.2451, 10.3879, 8.3198], [6.2451, 8.3198, 10.3879], [6.9185, 2.0799, 2.08], [10.4923, 2.0799, -0.2867], [10.4923, -0.2867, 2.0799], [8.3429, 2.0799, 6.2855], [10.4924, 2.0799, 4.4466], [10.3795, -0.0255, 6.258], [8.3429, 2.0799, 10.3542], [10.3976, 2.0799, 8.3198], [10.3794, -0.0256, 10.3816], [8.3429, 6.2854, 2.08], [10.3794, 6.258, -0.0255], [9.3966, 2.0799, 2.0799], [8.3189, 6.221, 6.221], [10.3795, 6.258, 4.1854], [10.3794, 4.1854, 6.258], [8.3189, 6.221, 10.4186], [10.3975, 6.2481, 8.3198], [10.3794, 4.1854, 10.3817], [8.343, 10.3542, 2.0799], [10.3794, 10.3816, -0.0255], [10.3976, 8.3198, 2.08], [8.3189, 10.4186, 6.221], [10.3794, 10.3816, 4.1854], [10.3975, 8.3198, 6.2481], [8.3189, 10.4186, 10.4186], [10.3975, 10.3915, 8.3198], [10.3975, 8.3198, 10.3915], [-1.9874, 4.4466, 2.08], [0.024, -0.0918, -0.0918], [0.024, -0.0918, 4.2517], [0.0047, -0.0024, 8.3198], [0.0241, 4.2516, -0.0918], [0.0241, 4.2516, 4.2517], [0.0047, 4.1622, 8.3198], [0.0047, 8.3198, -0.0023], [0.0047, 8.3198, 4.1622], [-0.0139, 8.3198, 8.3198], [4.1584, -0.0134, -0.0134], [4.1585, -0.0134, 4.1732], [4.1632, -0.0141, 8.3198], [4.1584, 4.1733, -0.0134], [4.1584, 4.1733, 4.1733], [4.1632, 4.1739, 8.3198], [4.1632, 8.3198, -0.014], [4.1632, 8.3198, 4.1739], [4.182, 8.3198, 8.3198], [8.2972, 0.0815, 0.0815], [8.2972, 0.0815, 4.0783], [8.3187, -0.0163, 8.3198], [8.2971, 4.0783, 0.0816], [8.2972, 4.0783, 4.0783], [8.3188, 4.1761, 8.3198], [8.3188, 8.3198, -0.0163], [8.3188, 8.3198, 4.1762], [8.3181, 8.3198, 8.3198], [-0.1303, 2.0799, 2.08]]}}, {"defect": "Lu interstitial", "stoichiometric": {"effective formation energy, eV": {"r²SCAN": 3.81, "PBEsol": 3.81, "RPBE": 3.12}, "log10 of its share of the sites at 400 °C": {"r²SCAN": -25.0, "PBEsol": -24.9, "RPBE": -19.7}}, "0.2 at.% more Al": {"effective formation energy, eV": {"r²SCAN": 5.12, "PBEsol": 5.0, "RPBE": 4.15}, "log10 of its share of the sites at 400 °C": {"r²SCAN": -32.1, "PBEsol": -31.4, "RPBE": -25.0}}, "0.2 at.% more Lu": {"effective formation energy, eV": {"r²SCAN": 2.13, "PBEsol": 2.25, "RPBE": 1.67}, "log10 of its share of the sites at 400 °C": {"r²SCAN": -16.0, "PBEsol": -17.0, "RPBE": -12.6}}, "r²SCAN relaxation volume": 44.3, "in r²SCAN": {"parts": [{"part": "Lu interstitial", "neighbours": {"Al": "6 at 2.70"}, "Bader charge": 0.95, "Bader volume": 15.9}], "other atoms far off any site, with that distance": [["Al", 0.62], ["Al", 0.62], ["Al", 0.62], ["Al", 0.62], ["Al", 0.62], ["Al", 0.62]]}}], "run_times": ["r²SCAN relaxation of the crystal, and its stresses in each functional, in our DFT code (4 atoms): 30 s on 16 vCPUs (AMD EPYC).", "r²SCAN relaxation in our DFT code (108 atoms): 10 s on 16 vCPUs (AMD EPYC).", "r²SCAN single point, with a search for lower electronic states, in our DFT code (108 atoms): 158 s on 16 vCPUs (AMD EPYC).", "PBEsol single point, with a search for lower electronic states, in our DFT code, 8 runs (107 to 109 atoms): 10 to 11 s each on one H200.", "RPBE single point, with a search for lower electronic states, in our DFT code, 8 runs (107 to 109 atoms): 10 to 13 s each on one H200.", "r²SCAN vibrations in our DFT code, 8 runs (107 to 109 atoms): 9 to 96 s each on one H200.", "search for forms on a learned potential, 6 runs (107 to 109 atoms): 27 to 155 s each on 16 vCPUs (AMD EPYC).", "r²SCAN single points on proposed structures in our DFT code, 6 runs (107 to 109 atoms): 6 to 15 s each on one H200.", "r²SCAN relaxation in our DFT code, 9 runs (107 to 109 atoms): 7 to 13 s each on one H200.", "r²SCAN single point, with a search for lower electronic states, in our DFT code, 7 runs (107 to 109 atoms): 12 to 20 s each on one H200."]}